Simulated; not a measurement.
{"formula": "FrTlPb", "space_group": "Cm", "property": "Bader charges", "method": {"name": "r²SCAN, with Bader's analysis of the density", "program": "our DFT code", "known_error": "In our tests on over 100 crystals, our DFT code's and VASP's mean charges of an element differed by 0.01 e in the median, and by about 0.3 e at most, in perchlorates, where our DFT code's match a calculation with all the electrons."}, "notes": ["A Bader charge is not an oxidation state: in a salt it's usually smaller, and in an alloy it also counts how the atoms share the space.", "Our own script averages the atoms' charges, and gives any maximum of the density on a bond between two like atoms of a non-metal or metalloid to those atoms.", "Electrons between the atoms, as in an electride, count as an atom's unless the density has a maximum there.", "The values leave out spin–orbit coupling.", "The remaining notes are on the crystal's structure and ground state.", "Nearly all the compounds of Fr from which the hull is built are copies of like elements' compounds, so a missing competing phase is likelier than usual."], "values": {"mean_charges_e": {"Fr": 0.68, "Tl": -0.29, "Pb": -0.4}, "mean_basin_volumes_Å3": {"Fr": 50.7, "Tl": 42.9, "Pb": 45.4}}, "structure": {"cell": {"a": 16.729, "b": 4.563, "c": 8.356, "beta": 119.33}, "sites": [["Fr", "2a", 0, 0, 0], ["Fr", "2a", 0.3266, 0, 0.3262], ["Tl", "2a", 0.0488, 0, 0.551], ["Tl", "2a", 0.6623, 0, 0.4603], ["Pb", "2a", 0.2709, 0, 0.772], ["Pb", "2a", 0.6667, 0, 0.8567]], "relaxed_in": "r²SCAN", "starting_structure": "a guess, made by putting other elements into another crystal's structure, with its cell estimated from like compounds, by learned potentials and a fit to DFT's volumes"}, "ground_state": {"method": "r²SCAN", "program": "our DFT code", "energy_above_hull_meV_per_atom": 9, "magnetic_order": "none"}, "run_times": {"this_property": ["Our DFT code, r²SCAN single point with Bader charges (6 atoms, 324 k-points): 78 s on 4 vCPUs (Intel Xeon)."]}}